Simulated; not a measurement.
{"formula": "Y2ZnGa3", "space_group": "Fmmm", "property": "Bader charges", "method": {"name": "r²SCAN, with Bader's analysis of the density", "program": "our DFT code", "known_error": "In our tests on over 100 crystals, our DFT code's and VASP's mean charges of an element differed by 0.01 e in the median, and by about 0.3 e at most, in perchlorates, where our DFT code's match a calculation with all the electrons."}, "notes": ["Sites are numbered by element in the order of the structure's list, and are given only where an element's atoms differ by 0.05 e or more.", "A Bader charge is not an oxidation state: in a salt it's usually smaller, and in an alloy it also counts how the atoms share the space.", "Our own script averages the atoms' charges, and gives any maximum of the density on a bond between two like atoms of a non-metal or metalloid to those atoms.", "Electrons between the atoms, as in an electride, count as an atom's unless the density has a maximum there."], "structure": {"cell": {"a": 7.553, "b": 8.608, "c": 14.914}, "sites": [["Y", "8f", 0.25, 0.25, 0.25], ["Y", "8g", 0.2508, 0, 0], ["Zn", "8i", 0, 0, 0.1668], ["Ga", "8i", 0, 0, 0.3323], ["Ga", "16m", 0, 0.2487, 0.0838]], "relaxed_in": "r²SCAN", "starting_structure": "a guess, made by putting other elements into a known structure and scaling its cell"}, "values": {"mean_charges_e": {"Y": 1.6, "Zn": -0.59, "Ga": -0.87}, "charges_of_unlike_sites_e": {"Ga1": -0.91, "Ga2": -0.85}, "mean_basin_volumes_Å3": {"Y": 16.5, "Zn": 19.8, "Ga": 22.8}}, "ground_state": {"method": "r²SCAN", "program": "our DFT code", "energy_above_hull_meV_per_atom": 25, "magnetic_order": "none"}, "run_times": {"this_property": ["Our DFT code, r²SCAN single point with Bader charges (12 atoms, 400 k-points): 25 s on 16 vCPUs (Intel Xeon)."]}}